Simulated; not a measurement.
{"formula": "Mg4Rh3Ag", "space_group": "I4/mmm", "property": "plasma frequency and Fermi velocity", "method": {"name": "r²SCAN", "program": "The DFT code and BoltzTraP2 26.3.1", "known_error": "In our tests on 28 metals, its plasma frequencies missed the measured ones by 13% in the median and were mostly too high, most of all in the magnets Fe and FeSn, at 1.7 and 2.6 times the measured."}, "notes": ["BoltzTraP2 interpolated the bands from 161 irreducible k-points. The sums over the Fermi surface are at 300 K, without spin–orbit coupling. The plasma frequency is Drude's, unscreened. All electrons are taken to have one mean free path λ, which isn't calculated. Correlations that make electrons heavier are left out."], "values": {"plasma_frequency_eV": 5.4, "rms_fermi_velocity_1e5_m_per_s": 7.76, "resistivity_times_mean_free_path_1e-16_ohm_m2": 13.9, "lowest_plasma_frequency_eV": 5.01, "highest_plasma_frequency_eV": 5.58, "resistivity_times_mean_free_path_along_best_axis_1e-16_ohm_m2": 12.8, "resistivity_times_mean_free_path_along_worst_axis_1e-16_ohm_m2": 16.8}, "structure": {"cell": {"a": 4.423, "c": 12.547}, "sites": [["Mg", "8g", 0, 0.5, 0.1311], ["Rh", "2a", 0, 0, 0], ["Rh", "4e", 0, 0, 0.2494], ["Ag", "2b", 0, 0, 0.5]], "relaxed_in": "r²SCAN", "starting_structure": "a guess, made by putting other elements into another crystal's structure, and relaxing or resizing it with learned potentials"}, "ground_state": {"method": "r²SCAN", "program": "dft", "energy_above_hull_meV_per_atom": 0, "magnetic_order": "none"}, "notes_on_the_results": {"notes": ["The plasma frequency is 5.58 eV in the ab plane and 5.01 along c, with a root mean square of 5.40. On their own k-mesh, these sums have 0.28 states per eV and atom at the Fermi level.", "The resistivity times λ is 12.8 × 10⁻¹⁶ Ω m² in the ab plane and 16.8 along c, with a harmonic mean of 13.9."]}, "run_times": {"this_property": ["r²SCAN single point with band energies, 2 runs (8 atoms, 400 k-points): 12 s (bands at 65 k-points) and 17 s (bands at 161 k-points) on 4 vCPUs (AMD EPYC).", "r²SCAN single point with band energies (8 atoms, 400 k-points, bands at 320 k-points): 11 s on 16 vCPUs (AMD EPYC).", "BoltzTraP2, band interpolation and Boltzmann transport, 2 runs (8 atoms, 7 bands): 17 s (65 irreducible k-points) and 17 s (161 irreducible k-points) on 4 vCPUs (AMD EPYC).", "Together these used 7.1 vCPU-minutes."]}}